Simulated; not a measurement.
{"material": "Lu2Ni2In", "structure_type": "space group Cmmm", "space_group": "Cmmm (65)", "method": "Plane-wave PAW DFT, on a perfect, fully ordered crystal. r²SCAN, PBEsol and RPBE each relaxed it at 0 K within its space group, and searched its primitive cell for a lower electronic or magnetic state. Each keeps its own lattice. The main method is r²SCAN, whose lattice and moments any further method takes, with no such search. Spin–orbit coupling is left out unless it's named. The values are thermal means at 295 K over the interpolated bands' Fermi surface, of both spins. ρλ is the resistivity times the mean free path if every state has the same path, and at equal specularity and reflection a lower one usually means that walls and grain boundaries cost less. Its mean is that of the mean conductivity. The ballistic conductance is per area of the named plane. Sheets are counted in the double-zone scheme where the space group sticks bands together. These values have no lab check of their own.", "conventional_cell_by_method": {"r²SCAN": {"a_A": 3.82, "b_A": 13.9643, "c_A": 3.5704}, "PBEsol": {"a_A": 3.8088, "b_A": 13.8355, "c_A": 3.5339}, "RPBE": {"a_A": 3.9225, "b_A": 14.1923, "c_A": 3.6466}}, "primitive_cell_in_r²SCAN": {"vectors_A": [[1.91, -6.9822, 0.0], [1.91, 6.9822, 0.0], [0.0, 0.0, 3.5704]], "fractional_sites": [["Lu", 0.8608, 0.1392, 0.0], ["Lu", 0.1392, 0.8608, 0.0], ["Ni", 0.6987, 0.3013, 0.5], ["Ni", 0.3013, 0.6987, 0.5], ["In", 0.5, 0.5, 0.5]]}, "by_method": {"r²SCAN": {"rho_lambda_1e-16_ohm_m2": {"along a": 9.67, "along b": 28.8, "along c": 11.4, "mean": 13.3}, "ballistic_conductance_1e15_S_m2": {"(001)": 0.547, "(100)": 0.629, "(010)": 0.314, "(110)": 0.623, "(101)": 0.681, "(011)": 0.552, "(111)": 0.674, "mean over all planes": 0.564}, "area_of_both_spins_per_A2": 23.0, "mean_speed_1e5_m_s": 6.16, "states_per_eV_and_atom": 0.477}, "PBEsol": {"rho_lambda_1e-16_ohm_m2": {"along a": 9.53, "along b": 27.3, "along c": 11.4, "mean": 13.1}, "ballistic_conductance_1e15_S_m2": {"(001)": 0.554, "(100)": 0.64, "(010)": 0.328, "(110)": 0.636, "(101)": 0.685, "(011)": 0.559, "(111)": 0.68, "mean over all planes": 0.573}, "area_of_both_spins_per_A2": 23.3, "mean_speed_1e5_m_s": 5.81, "states_per_eV_and_atom": 0.5}, "RPBE": {"rho_lambda_1e-16_ohm_m2": {"along a": 10.1, "along b": 26.9, "along c": 11.8, "mean": 13.6}, "ballistic_conductance_1e15_S_m2": {"(001)": 0.532, "(100)": 0.607, "(010)": 0.33, "(110)": 0.604, "(101)": 0.656, "(011)": 0.537, "(111)": 0.651, "mean over all planes": 0.551}, "area_of_both_spins_per_A2": 22.5, "mean_speed_1e5_m_s": 5.65, "states_per_eV_and_atom": 0.545}, "r²SCAN with spin–orbit coupling": {"rho_lambda_1e-16_ohm_m2": {"along a": 9.81, "along b": 29.7, "along c": 11.5, "mean": 13.5}, "ballistic_conductance_1e15_S_m2": {"(001)": 0.543, "(100)": 0.621, "(010)": 0.309, "(110)": 0.615, "(101)": 0.674, "(011)": 0.547, "(111)": 0.668, "mean over all planes": 0.557}, "area_of_both_spins_per_A2": 22.7, "mean_speed_1e5_m_s": 6.0, "states_per_eV_and_atom": 0.484}, "LAK": {"rho_lambda_1e-16_ohm_m2": {"along a": 9.56, "along b": 29.3, "along c": 11.2, "mean": 13.1}, "ballistic_conductance_1e15_S_m2": {"(001)": 0.557, "(100)": 0.637, "(010)": 0.312, "(110)": 0.629, "(101)": 0.693, "(011)": 0.56, "(111)": 0.686, "mean over all planes": 0.571}, "area_of_both_spins_per_A2": 23.3, "mean_speed_1e5_m_s": 6.23, "states_per_eV_and_atom": 0.478}, "TASK": {"rho_lambda_1e-16_ohm_m2": {"along a": 9.46, "along b": 30.0, "along c": 11.3, "mean": 13.2}, "ballistic_conductance_1e15_S_m2": {"(001)": 0.55, "(100)": 0.642, "(010)": 0.309, "(110)": 0.633, "(101)": 0.691, "(011)": 0.554, "(111)": 0.684, "mean over all planes": 0.569}, "area_of_both_spins_per_A2": 23.2, "mean_speed_1e5_m_s": 6.71, "states_per_eV_and_atom": 0.445}, "HSE06": {"rho_lambda_1e-16_ohm_m2": {"along a": 9.74, "along b": 27.8, "along c": 11.2, "mean": 13.2}, "ballistic_conductance_1e15_S_m2": {"(001)": 0.549, "(100)": 0.626, "(010)": 0.312, "(110)": 0.619, "(101)": 0.683, "(011)": 0.558, "(111)": 0.677, "mean over all planes": 0.569}, "area_of_both_spins_per_A2": 23.2, "mean_speed_1e5_m_s": 7.54, "states_per_eV_and_atom": 0.422}}, "mean_rho_lambda": {"range_across_methods_as_percent_of_their_mean": 3.9, "over_copper's_in_the_same_functional": {"r²SCAN": 2.02, "PBEsol": 2.01, "RPBE": 1.97, "r²SCAN with spin–orbit coupling": 2.04, "LAK": 1.99, "TASK": 2.01, "HSE06": 2.0}}, "sheets_in_r²SCAN_at_0_K_with_at_least_1_percent_of_the_area": [{"copies": 1, "form": "open", "percent_of_the_area": 41.0, "mean_speed_1e5_m_s": 5.97}, {"copies": 1, "form": "open", "percent_of_the_area": 30.0, "mean_speed_1e5_m_s": 5.98}, {"copies": 1, "form": "open", "percent_of_the_area": 28.0, "mean_speed_1e5_m_s": 6.7}, {"copies": 2, "form": "closed, around electrons", "percent_of_the_area": 1.1, "mean_speed_1e5_m_s": 4.19}], "percent_of_the_projected_states_within_0.1_eV_of_the_Fermi_level_in_r²SCAN": {"Lu s": 5, "Lu p": 2, "Lu d": 35, "Ni s": 3, "Ni p": 3, "Ni d": 32, "In s": 1, "In p": 17}, "run_times": ["r²SCAN relaxation of the crystal, with a search for lower electronic states, in the DFT code (5 atoms): 165 s on 32 vCPUs (Intel Xeon).", "PBEsol relaxation of the crystal, with a search for lower electronic states, in the DFT code (5 atoms): 122 s on 32 vCPUs (AMD EPYC).", "RPBE relaxation of the crystal, with a search for lower electronic states, in the DFT code (5 atoms): 124 s on 32 vCPUs (AMD EPYC 9755).", "r²SCAN Fermi surface, in the DFT code (5 atoms): 126 s on 16 vCPUs (Intel Xeon).", "PBEsol Fermi surface, in the DFT code (5 atoms): 29 s on 16 vCPUs (Intel Xeon 6975P-C).", "RPBE Fermi surface, in the DFT code (5 atoms): 47 s on 16 vCPUs (Intel Xeon).", "r²SCAN with spin–orbit coupling Fermi surface, in the DFT code (5 atoms): 163 s on 16 vCPUs (Intel Xeon 6975P-C).", "LAK Fermi surface, in the DFT code (5 atoms): 44 s on 16 vCPUs (Intel Xeon 6975P-C).", "TASK Fermi surface, in the DFT code (5 atoms): 33 s on 16 vCPUs (AMD EPYC).", "HSE06 Fermi surface, in the DFT code (5 atoms): 159 s on 16 vCPUs (AMD EPYC 9755)."]}